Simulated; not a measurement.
{"formula": "KAgF5", "space_group": "C2/m", "property": "orbital make-up of the electronic states", "method": {"name": "r²SCAN, with Löwdin's projections of the states", "program": "our DFT code", "known_error": "In our tests on 61 crystals, our DFT code and VASP agreed within 0.05 eV on a centre and 1 point on a share nine times in ten, but another choice of orbitals often changes a share by 10 to 60% of itself, and typically moves a centre by 0.1 eV, or by 0.3 for an early metal's d and 0.7 for a metal's p."}, "notes": ["Our DFT code projects the states on free atoms' orbitals, made orthogonal by Löwdin's method, and our own script averages over energy, so counts and shares are approximate.", "A shell's centre is the mean energy of the middle 80% of its filled states, over all its element's atoms, and its marks are the means around their 10% and 90% points. Its count includes its share of the bonds, so a formally empty shell has one too.", "What a shell has below the lowest energy that is counted, as in the 2s bands of N, O and F, is left out, so its count can be short.", "Energies are from the Fermi level, and states are counted down to −12 eV, or −17 for K 3p. A shell may have gaps between its marks, so its centre is a mean and needn't be a level. Weight in a distant band can pull a mark far out, and the centre too.", "Densities of states are of both spins, and are converged to about 5%, except beside narrow peaks and in dips. Those at the Fermi level are averaged over about 0.1 eV, so beside a steep edge they take in its tail.", "The empty d shell of K isn't projected on, though those of Ca, Sr and Ba are. So the other atoms' figures take in part of that weight, and can read up to about a fifth higher than they would beside one of those three.", "The rest of the states lies in shells that aren't named, such as most elements' outer s, or in no orbital, as between the atoms. Most metals' empty p shells aren't projected on, so their neighbours' counts and shares take in part of that weight."], "caution": "The crystal's structure or ground state is in some doubt; see the notes after the results.", "values": {"filled_shells": {"K 3p": {"electrons_per_atom": 6.0, "centre_eV": -10.04, "lower_mark_eV": -10.1, "upper_mark_eV": -10.0}, "Ag 4d": {"electrons_per_atom": 8.6, "centre_eV": -4.95, "lower_mark_eV": -6.6, "upper_mark_eV": -1.3}, "F 2p": {"electrons_per_atom": 5.5, "centre_eV": -2.46, "lower_mark_eV": -5.4, "upper_mark_eV": -1.2}}, "states_at_the_fermi_level_per_eV_per_atom": 0.074, "mean_states_per_eV_per_atom_in_ranges_from_the_fermi_level": {"−1.5 to 0 eV": 0.75, "−0.3 to 0 eV": 0.072, "0 to 0.3 eV": 0.077, "0 to 1.5 eV": 0.28}, "shares_at_the_fermi_level_percent": {"F 2p": 56, "Ag 4d": 40, "the rest": 3}, "states_at_the_fermi_level_per_eV_per_atom_of_its_element": {"Ag 4d": 0.21, "F 2p": 0.058}}, "structure": {"cell": {"a": 9.01, "b": 4.16, "c": 5.989, "beta": 113.32}, "sites": [["K", "2a", 0, 0, 0], ["Ag", "2d", 0, 0.5, 0.5], ["F", "2c", 0, 0, 0.5], ["F", "4i", 0.332, 0, 0.1802], ["F", "4i", 0.3575, 0, 0.666]], "relaxed_in": "r²SCAN", "starting_structure": "a guess, made by putting other elements into another crystal's structure, and relaxing or resizing it with learned potentials"}, "ground_state": {"method": "r²SCAN", "program": "our DFT code", "energy_above_hull_meV_per_atom": 4, "magnetic_order": "none"}, "notes_on_the_results": {"notes": ["Within 1.5 eV of the Fermi level the density of states, per eV and atom and averaged over about 0.1 eV, is highest (2.27) at −1.40 eV. It stays above half of that from −1.63 to −1.02 eV, which reaches beyond those 1.5 eV. Within 1.5 eV of the Fermi level it is lowest (0.069) at −0.45 eV.", "The remaining notes are on the crystal's structure and ground state.", "By the formula's charges, there are holes on its Ag or its anions, which r²SCAN may spread too far. So the real crystal may have moments or a gap, as most other salts with such holes do in our calculations."]}, "run_times": {"this_property": ["Our DFT code, r²SCAN single point with density of states (7 atoms, 700 k-points, 3,888-point k-mesh for the density of states): 26 s on 16 vCPUs (Intel Xeon)."]}}